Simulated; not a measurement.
{"material": "P-3m1 Bi₄GeTe₇(0001) on Pnnm Bi₂O₂S(110)", "family": "junctions of semiconductors and insulators", "design": {"substrate": "Bi2O2S", "film": "Bi4GeTe7", "fit": 1}, "method": "Our DFT code. r²SCAN+rVV10 with PAW at 480 eV and a dipole correction, on two stoichiometric slabs that meet at one interface, in vacuum. A metal's slab is about 12 Å thick, and another's about 18 to 22 Å, or less in the densest crystals. The learned potential PET-MAD, with D3, thins the strained film, relaxes each slab's far face, and searches the placings of a few stored endings. It moves a magnetic metal, and some other magnets, only as a whole, and those thin as a usual metal does. For up to three pairs of endings, DFT then relaxes up to 6 Å on each side of the interface, with the rest of the film rigid, and the same atoms of each slab alone. The values are those of the pair with the highest work of separation less the cost of its two cuts, which is the potential's less what the bare slabs gain in DFT. Band edges are the unstrained bulk crystals' in HSE06, plus spin–orbit shifts from r²SCAN in VASP where an element is as heavy as Cu (in a magnet, only with Se, Br, Te or I). They are lined up by the atoms' potentials in each slab's middle, and followed to the interface along any field there. Where a metal's carriers enter r²SCAN's own bands, they are read just behind the relaxed atoms. The crystals were relaxed once beforehand in VASP's r²SCAN+rVV10, and PET-MAD ranked their faces.", "check_against_measurements": {"summary": "The valence offsets were compared with published measurements on 103 pairs, whatever face was measured, and the conduction offsets on 40, many of them derived from measured gaps. They were 0.91 and 0.93 eV off (root mean square). Half of the valence offsets were within 0.38 eV, but 19 missed by over 1 eV, and the worst by 3.9 eV. Sorted afterwards, those with a face that is said to be made neutral by a partly filled plane, or with a warning of a field, did no better than predicting no change, and those with a gap of over 6 eV were about 1.2 eV off. The work and the dipole are unchecked. About a fifth of the library was added after this comparison: most of its magnets, ordered alloys and semimetals, every crystal of over 24 atoms, and those with Pr, Nd or a noble gas.", "properties": {"valence offset": {"bar": "missed, with a mean error in a change of 0.92 eV, against a bar of 0.35 and 1.76 for predicting no change", "least_change_taken_as_resolved": "0.95 eV"}, "conduction offset": {"bar": "missed, with a mean error in a change of 0.70 eV, against a bar of 0.35 and 1.42 for predicting no change", "least_change_taken_as_resolved": "0.95 eV"}}}, "no_result": "The band edges of bulk Bi₄GeTe₇ couldn't be calculated, so no DFT was run on the interface. The electrons did not reach self-consistency.", "run_times": ["r²SCAN+rVV10 potentials and edges of a bulk crystal in our DFT code, 2 runs (10 to 12 atoms): 5 to 7 s each on 16 vCPUs (AMD EPYC).", "HSE06 band edges of a bulk crystal in our DFT code, 2 runs (10 to 12 atoms): 12 to 29 s each on 16 vCPUs (AMD EPYC).", "structure search with the learned potential PET-MAD and D3 (192 atoms): 511 s on 16 vCPUs (AMD EPYC)."]}